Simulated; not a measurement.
{"formula": "Cm2MoN4", "space_group": "Fddd", "property": "orbital make-up of the electronic states", "method": {"name": "r²SCAN, with Löwdin's projections of the states", "program": "our DFT code", "known_error": "In our tests on 61 crystals, our DFT code and VASP agreed within 0.05 eV on a centre and 1 point on a share nine times in ten, but another choice of orbitals often changes a share by 10 to 60% of itself, and typically moves a centre by 0.1 eV, or by 0.3 for an early metal's d and 0.7 for a metal's p."}, "notes": ["Our DFT code projects the states on free atoms' orbitals, made orthogonal by Löwdin's method, and our own script averages over energy, so counts and shares are approximate.", "A shell's centre is the mean energy of the middle 80% of its filled states, over all its element's atoms, and its marks are the means around their 10% and 90% points. Its count includes its share of the bonds, so a formally empty shell has one too.", "What a shell has below the lowest energy that is counted, as in the 2s bands of N, O and F, is left out, so its count can be short.", "Energies are from the valence-band top, and states are counted down to −12 eV. A shell may have gaps between its marks, so its centre is a mean and needn't be a level. Weight in a distant band can pull a mark far out, and the centre too.", "In reality the 5f states of Cm are much changed by spin–orbit coupling and by correlation, which are left out, so their figures are only a rough guide.", "The shares of the highest filled and the lowest empty state are means over any states that are degenerate with them. Those within 0.3 eV can differ, since a flatter band nearby can outweigh that state.", "The rest of the states lies in shells that aren't named, such as most elements' outer s, or in no orbital, as between the atoms. Most metals' empty p shells aren't projected on, so their neighbours' counts and shares take in part of that weight.", "The d shell of Cm is wide enough to take in part of the neighbours' states, so its weight in the filled states can be too high.", "The remaining notes are on the crystal's structure and ground state.", "Nearly all the compounds of Cm from which the hull is built are copies of like elements' compounds, so a missing competing phase is likelier than usual.", "The gap in r²SCAN is typically 20 to 30% too narrow, by our tests.", "With spin–orbit coupling a gap in r²SCAN is usually too narrow, so it needn't be nearer the real one than the gap without.", "r²SCAN can choose the wrong magnetic order, or give one to a crystal that really has none."], "values": {"filled_shells": {"Cm 6d": {"electrons_per_atom": 1.4, "centre_eV": -2.69, "lower_mark_eV": -4.3, "upper_mark_eV": -0.9}, "Cm 5f": {"electrons_per_atom": 7.1, "centre_eV": -1.77, "lower_mark_eV": -2.6, "upper_mark_eV": -0.9}, "Mo 4d": {"electrons_per_atom": 3.8, "centre_eV": -3.8, "lower_mark_eV": -4.7, "upper_mark_eV": -2.1}, "N 2p": {"electrons_per_atom": 3.9, "centre_eV": -2.46, "lower_mark_eV": -4.3, "upper_mark_eV": -0.6}}, "shares_within_0.3_eV_of_the_valence_band_top_percent": {"N 2p": 61, "Cm 5f": 28, "Cm 6d": 6, "Mo 4d": 1, "the rest": 4}, "shares_within_0.3_eV_of_the_conduction_band_bottom_percent": {"Cm 6d": 36, "Mo 4d": 27, "N 2p": 14, "Cm 5f": 8, "the rest": 16}, "shares_of_the_highest_filled_state_percent": {"N 2p": 64, "Cm 5f": 29, "Cm 6d": 5, "the rest": 3}, "shares_of_the_lowest_empty_state_percent": {"Cm 6d": 40, "Mo 4d": 27, "N 2p": 10, "Cm 5f": 5, "the rest": 18}}, "structure": {"origin_choice": 2, "cell": {"a": 6.59, "b": 10.435, "c": 12.7}, "sites": [["Cm", "16f", 0.125, 0.4345, 0.125], ["Mo", "8a", 0.125, 0.125, 0.125], ["N", "32h", 0.0355, 0.2592, 0.4487]], "relaxed_in": "r²SCAN", "starting_structure": "a guess, made by putting other elements into another crystal's structure, with its cell estimated from like compounds, by learned potentials and a fit to DFT's volumes"}, "ground_state": {"method": "r²SCAN", "program": "our DFT code", "energy_above_hull_meV_per_atom": 0, "magnetic_order": "antiferromagnetic"}, "run_times": {"this_property": ["Our DFT code, r²SCAN single point with density of states (14 atoms, 5×5×5 k-mesh, 11×11×11 k-mesh for the density of states, spin-polarised): 2.6 min on 16 vCPUs (Intel Xeon)."]}}